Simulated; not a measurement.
{"film": "amorphous In–Mg–Zn oxide (In:Mg:Zn = 3:1:2)", "defect": "an oxygen vacancy", "series": "Oxygen vacancies in amorphous In–Mg–Zn oxide (In:Mg:Zn = 3:1:2), from site to site", "method": "Plane-wave PAW DFT in our DFT code, at the one k-point (¼, ¼, ¼) and at the film's own fixed lattice. r²SCAN found the structures, with the middle of a smooth cutoff at 330 eV in the searches and then at 540 eV. HSE06, DD-PBE0 and HISS are single points at those structures, at 510 eV. DD-PBE0 has 1/ε∞ = 0.265 of exact exchange, by the film's calculated ε∞, and HISS is a double range-separated hybrid. An even number of electrons was relaxed without spin, and then tested for a lower magnetic state in r²SCAN, but in the hybrids only at saddles with a narrow gap. \"HSE06, relaxed\" is no single point, but has each structure converged again in HSE06. At each charge DFT relaxed starting structures about the site, and for a full shell that stayed there a learned potential proposed more. The lowest form at the site was taken, which needn't be the lowest in the cell. Where hops were searched, it then settled, step by step, into any lower minimum that it reaches with its electrons kept, either over less than 0.2 eV or, if that minimum is no hop away, by a way no higher than its lowest hop. Values are for the settled form unless they say otherwise. A vacancy lies at that O site of the perfect film which is left over when all O are matched to those by the least movement, so it can move while trapped electrons stay on some of the same metals. An ionised one often settles at another site, and its main level then includes that move. Annealing, which wasn't done, would let an ionised one find lower sites and the glass close up further about it, and so raise its levels. Where no other start held two electrons, some moved metals or an O by 1 to 3 Å to make room for them, and how fast such a form arises is unknown. A hop moves an O or H by over 1.5 Å to another site, or changes what an H is bonded to. It keeps any trapped electrons at every minimum and saddle on its way, and in r²SCAN has a barrier back of at least 0.15 eV. Its barrier is r²SCAN's highest saddle over the start, with no zero-point energy or correction for images. Where it has several, those within 0.1 eV of that one were tested too, and some lower ones, as where its prefactor is large. Its rate adds the waiting time over any of them that lengthens the wait by a quarter or more in some method. An untested one may still be the slowest. A rate is along that one way, and counts no time in any minimum but the start. A hop's end may fall further. A single hop may be undone, so these aren't the activation energies of diffusion. Climbing-image nudged elastic bands (NEBs) ran towards the likeliest neighbouring minima. A saddle was sought at each hump, and any that converged was relaxed down both sides, until saddles, or NEBs with no hump, joined the two ends, or a few rounds had run. The lowest hops found are given, with each sort of end in turn. Rates are from harmonic transition-state theory with quantum modes and no thermal expansion, times Skodje and Truhlar's tunnelling factor for a parabolic barrier. A prefactor is one saddle's rate divided by exp(−barrier/kT), so it includes the zero-point energy, which the barrier leaves out. Every method's rate has r²SCAN's prefactor, in which any other mode within 15 cm⁻¹ of zero counts as 15. The modes are the whole cell's, at the lower cutoff. Structures and charges are r²SCAN's. A metal counts as bonded to O and to H within 2.65 and 2.45 Å for In, 2.65 and 2.45 Å for Mg and 2.5 and 2.25 Å for Zn. A bond to O is broken or made if it passes that by 0.15 Å on both sides. Coordinates are in Å from the O, the vacant site, the H or the middle of two H.", "film's_making": "The film is modelled by 6 cubic and periodic cells of 162 atoms, with no surface and no hydrogen of their own. They're fully oxidised (In at +3, Mg at +2, Zn at +2), so no cation dopes them, and they have no carriers. A learned potential cooled each from a melt, at 30 K/ps from 1,900 to 700 K, at no pressure. Its cations began mixed at random, and cells so small can't show whether they would separate. 1 more of this film's cells was dropped for beginning to crystallise. r²SCAN relaxed the cells to zero pressure, though a cube keeps a shear stress, mostly of 1 to 2 GPa, and aged them: it put a vacancy (neutral, and +2) or a proton at each O, or a hydride beside each metal atom, relaxed, undid that and relaxed again, and kept forms that were over 0.04 eV lower with no O–O or metal–metal bond. A wider search can still find lower ones. A sputtered or ALD film isn't made so, and its structure may differ.", "known_errors": "A random sample of defects was repeated, across some tens of amorphous oxides of In or Sn with various other cations. At the same structures, 55 r²SCAN barriers differed in VASP by 0.04 eV (root mean square; 5% of their mean). Against the RPA at the same structures, 227 barriers differed by 14% of their mean in r²SCAN, 8% in HSE06, 7% in DD-PBE0 and 18% in HISS (root mean squares). On average r²SCAN's were 7% lower, and HISS's 7% higher. The following tests are of the same methods in amorphous In–Ga–Zn oxides, and not in this film. At 34 sites r²SCAN's search was repeated with twice the effort and another seed. Of their 50 lowest barriers, 37 stayed within 0.05 eV. The rest moved by a median of 24%, and three several-fold, mostly as the defect began in another form. At the full cutoff and with opposite finite differences, 12 hops' r²SCAN prefactors moved by 0.08 of a decade (root mean square; 20%), but the harmonic approximation itself wasn't tested. Converged again in cells eight times as large, in r²SCAN at the lower cutoff, 61 barriers moved by 0.10 eV (root mean square; 12% of their mean), and most where the defect rearranges the film widely. Nine more had saddles whose filled level lay over r²SCAN's conduction edge or within 0.3 eV of it, and at least four of those ionised. Even with their electrons kept at the defect, the nine fell by 25% on average (17% in HSE06 at those structures), and two by over 75%. ", "lab_check": "Nothing that this method gives for defects in this film has been checked against measurements. Against six measured amorphous oxides with Sn or Mg, HSE06's gaps were on average 31% too narrow, and HISS's and DD-PBE0's 12 and 15% off (root mean squares). What follows is of the same method in oxides of In, Ga and Zn alone. We found no measured barrier or rate that is known to be this defect's, so these values are unchecked. Models of films' anneals and transistors' drift that were built on like calculations have missed their tests against measurements.", "cell": {"atoms": "In36 Mg12 Zn24 O90", "side_Å": 12.77, "film's_density_g/cm³": 5.93}, "site": "cell 1, site 150 (InMgZn2), an O that was chosen at random, apart from its cell's others", "charges": [{"charge": "+2", "start": {"vacant_O_site_in_the_perfect_film,_which_isn't_the_chosen_one": {"its_metals_(and_how_many_O_each_has)": "Zn at 2.04 Å (4 O), In at 2.11 Å (5 O), In at 2.20 Å (6 O), In at 2.25 Å (5 O)", "Bader_charge_e": -1.27, "electron's_potential_energy_over_the_mean_at_O_eV": -0.03}}, "search": "27 relaxations at neighbouring places, 72 NEBs and 67 saddles", "hops": [{"hop": "the vacancy moves", "saddles_on_the_way": 1, "film's_change": {"furthest_move": "O by 1.58 Å", "move_over_0.5_Å": "3 O", "bonds_broken": "2 In–O and 1 Mg–O", "bonds_made": "1 In–O, 1 Mg–O and 1 Zn–O"}, "saddle": {"its_unstable_mode_moves_most": "O", "moving_O's_metals": "In at 2.03 Å (4 O), In at 2.05 Å (5 O)", "atoms_within_3.5_Å_of_the_moving_O_xyz": "O 0.00 0.00 0.00; In -0.15 -1.27 -1.58; In -0.17 1.78 1.01; In -1.86 -1.14 1.58; O -1.33 -2.37 -0.22; O 0.02 -1.36 2.54; In 1.28 -2.38 1.08; O -0.74 2.68 -0.87; O 2.56 -0.56 1.31; In 2.83 0.83 -0.33; O 1.59 -2.46 -1.02; O -2.03 1.23 2.05; O 1.74 2.59 0.56; Zn -1.94 1.71 -1.98; Zn 1.48 0.01 2.93", "imaginary_wavenumber_cm⁻¹": 138}, "end": {"metals_about_the_emptied_site": "In3"}, "end_over_the_start_eV": {"r²SCAN": 0.13, "HSE06": 0.14, "DD-PBE0": 0.15, "HISS": 0.25, "HSE06, relaxed": 0.14}, "barrier_eV": {"r²SCAN": 0.39, "HSE06": 0.44, "DD-PBE0": 0.45, "HISS": 0.52, "HSE06, relaxed": 0.44}, "barrier's_range_across_methods": {"eV": 0.13, "percent_of_their_mean": 29}, "zero-point_change_eV": -0.03, "rates": {"100 °C": {"prefactor_THz": 20.0, "log10_of_the_rate_per_second": {"r²SCAN": 8.0, "HSE06": 7.4, "DD-PBE0": 7.3, "HISS": 6.2, "HSE06, relaxed": 7.4}, "range_in_decades": 1.7}, "250 °C": {"prefactor_THz": 18.0, "log10_of_the_rate_per_second": {"r²SCAN": 9.5, "HSE06": 9.0, "DD-PBE0": 9.0, "HISS": 8.2, "HSE06, relaxed": 9.1}, "range_in_decades": 1.2}, "400 °C": {"prefactor_THz": 18.0, "log10_of_the_rate_per_second": {"r²SCAN": 10.3, "HSE06": 10.0, "DD-PBE0": 9.9, "HISS": 9.3, "HSE06, relaxed": 10.0}, "range_in_decades": 1.0}}}, {"hop": "the vacancy moves", "saddles_on_the_way": 5, "at_the_highest": "a rearrangement on the way", "film's_change": {"furthest_move": "O by 3.38 Å", "move_over_0.5_Å": "10 O, 2 Zn and 3 In", "bonds_broken": "6 In–O, 3 Mg–O and 5 Zn–O", "bonds_made": "3 In–O, 3 Mg–O and 8 Zn–O"}, "saddle": {"its_unstable_mode_moves_most": "O", "moving_O's_metals": "Zn at 1.98 Å (5 O), In at 2.02 Å (4 O), Mg at 2.55 Å (5 O)", "atoms_within_3.5_Å_of_the_moving_O_xyz": "O 0.00 0.00 0.00; Zn -1.47 -1.33 -0.01; In 1.83 0.45 -0.72; Mg -0.60 0.34 2.45; Zn -1.65 0.69 -1.82; Zn 1.54 -1.84 1.10; O -2.28 -0.34 1.69; O -0.12 2.30 1.93; O 0.49 -1.67 2.66; O 1.72 -0.38 -2.67; O -2.44 2.02 -0.51; O -2.99 -0.55 -1.05; O -0.79 -2.52 -1.85; O 3.16 -0.70 0.56; Zn 1.11 -2.24 -2.21; In -0.99 3.24 0.27; O 1.46 -3.05 -0.39", "imaginary_wavenumber_cm⁻¹": 154}, "end": {"metals_about_the_emptied_site": "In2Zn2"}, "end_over_the_start_eV": {"r²SCAN": 1.53, "HSE06": 1.52, "DD-PBE0": 1.52, "HISS": 1.57, "HSE06, relaxed": 1.51}, "barrier_eV": {"r²SCAN": 1.72, "HSE06": 1.71, "DD-PBE0": 1.71, "HISS": 1.79, "HSE06, relaxed": 1.7}, "barrier's_range_across_methods": {"eV": 0.09, "percent_of_their_mean": 5}, "zero-point_change_eV": -0.01, "rates": {"100 °C": {"prefactor_THz": 30.0, "log10_of_the_rate_per_second": {"r²SCAN": -9.7, "HSE06": -9.6, "DD-PBE0": -9.6, "HISS": -10.7, "HSE06, relaxed": -9.5}, "range_in_decades": 1.2}, "250 °C": {"prefactor_THz": 31.0, "log10_of_the_rate_per_second": {"r²SCAN": -3.1, "HSE06": -3.0, "DD-PBE0": -3.0, "HISS": -3.8, "HSE06, relaxed": -2.9}, "range_in_decades": 0.9}, "400 °C": {"prefactor_THz": 31.0, "log10_of_the_rate_per_second": {"r²SCAN": 0.6, "HSE06": 0.7, "DD-PBE0": 0.7, "HISS": 0.1, "HSE06, relaxed": 0.8}, "range_in_decades": 0.7}}}, {"hop": "the vacancy moves", "saddles_on_the_way": 7, "film's_change": {"furthest_move": "O by 3.26 Å", "move_over_0.5_Å": "10 O, 2 Zn and 1 Mg", "bonds_broken": "4 In–O, 4 Mg–O and 5 Zn–O", "bonds_made": "5 In–O, 2 Mg–O and 5 Zn–O"}, "saddle": {"its_unstable_mode_moves_most": "O", "moving_O's_metals": "In at 1.99 Å (4 O), In at 2.08 Å (6 O), Zn at 2.47 Å (4 O)", "atoms_within_3.5_Å_of_the_moving_O_xyz": "O 0.00 0.00 0.00; In 1.82 0.79 -0.09; In -0.04 -1.86 0.93; Zn -0.24 0.78 -2.33; Zn -2.41 -0.56 -1.04; O -2.19 -1.46 0.73; O -1.93 1.31 -1.46; O 1.24 2.00 -1.72; O -1.18 1.48 2.42; Zn -2.23 -0.16 2.14; O 0.74 -2.87 -0.95; O 2.80 -0.40 -1.44; In -2.15 2.31 0.55; O 1.96 -1.91 1.76; O -1.49 -1.53 -2.49", "imaginary_wavenumber_cm⁻¹": 88}, "end": {"metals_about_the_emptied_site": "Mg2Zn2"}, "end_over_the_start_eV": {"r²SCAN": 1.56, "HSE06": 1.65, "DD-PBE0": 1.65, "HISS": 1.74}, "barrier_eV": {"r²SCAN": 1.79, "HSE06": 1.86, "DD-PBE0": 1.87, "HISS": 1.95, "HSE06, relaxed": 1.88}, "barrier's_range_across_methods": {"eV": 0.16, "percent_of_their_mean": 9}, "zero-point_change_eV": -0.04, "rates": {"100 °C": {"prefactor_THz": 43.0, "log10_of_the_rate_per_second": {"r²SCAN": -10.6, "HSE06": -11.5, "DD-PBE0": -11.6, "HISS": -12.7, "HSE06, relaxed": -11.7}, "range_in_decades": 2.2}, "250 °C": {"prefactor_THz": 40.0, "log10_of_the_rate_per_second": {"r²SCAN": -3.7, "HSE06": -4.3, "DD-PBE0": -4.4, "HISS": -5.2, "HSE06, relaxed": -4.5}, "range_in_decades": 1.5}, "400 °C": {"prefactor_THz": 39.0, "log10_of_the_rate_per_second": {"r²SCAN": 0.2, "HSE06": -0.3, "DD-PBE0": -0.4, "HISS": -1.0, "HSE06, relaxed": -0.5}, "range_in_decades": 1.2}}, "notes": ["At the end, relaxing in HSE06 led to another structure, with a move of 0.5 Å, so that has no value."]}]}, {"charge": "0", "start": {"vacant_O_site_in_the_perfect_film": {"its_metals_(and_how_many_O_each_has)": "Zn at 2.01 Å (4 O), In at 2.02 Å (4 O), Zn at 2.04 Å (5 O), Mg at 2.22 Å (5 O)", "Bader_charge_e": -1.32, "electron's_potential_energy_over_the_mean_at_O_eV": -0.26}, "trapped_electrons": {"of_the_highest_filled_level": "In with 3 O has 22% (and gains 0.77 e), Zn with 3 O has 14% (and gains 0.34 e)", "closest_of_those_metals": "In–Zn at 2.57 Å, against 3.05 in the perfect film"}}, "search": "13 relaxations at neighbouring places, 19 NEBs and 17 saddles", "ionising": "It can give electrons to the conduction band. In r²SCAN the lowest such way found has its top 1.00 eV over the start. That is only an upper bound, and has no rate, since the band lies well over its true edge at this k-point. That way is lower than any hop that was found at this charge, so in r²SCAN it would probably ionise first.", "hops": [{"hop": "the vacancy moves", "saddles_on_the_way": 1, "film's_change": {"furthest_move": "O by 2.77 Å", "move_over_0.5_Å": "3 O and 1 Mg", "bonds_broken": "4 In–O and 1 Zn–O", "bonds_made": "1 In–O and 3 Zn–O"}, "saddle": {"its_unstable_mode_moves_most": "O", "moving_O's_metals": "Mg at 2.11 Å (4 O), In at 2.18 Å (4 O), In at 2.23 Å (4 O)", "atoms_within_3.5_Å_of_the_moving_O_xyz": "O 0.00 0.00 0.00; Mg -0.84 -1.43 1.30; In -1.19 1.65 -0.78; In 1.03 -0.77 -1.82; In 0.53 2.26 1.64; O -2.48 -1.89 0.30; O 2.26 0.90 -1.98; O -2.74 0.60 -1.67; O -0.12 0.28 -3.36; O 0.22 -3.21 1.33", "imaginary_wavenumber_cm⁻¹": 203}, "end": {"trapped_electrons": {"in_a_bond_or_lone_pair_whose_level_is_mixed_with_r²SCAN's_highest_valence_state,_or_lies_under_it": "In with 3 O (and gains 0.74 e), In with 4 O (and gains 0.47 e)", "closest_of_those_metals": "In–In at 2.83 Å, against 3.40 in the perfect film"}, "metals_about_the_emptied_site": "In2Mg"}, "end_over_the_start_eV": {"r²SCAN": 0.13, "HSE06": 0.06, "DD-PBE0": 0.05, "HISS": -0.03, "HSE06, relaxed": 0.07}, "barrier_eV": {"r²SCAN": 1.28, "HSE06": 1.46, "DD-PBE0": 1.55, "HISS": 1.84, "HSE06, relaxed": 1.47}, "barrier's_range_across_methods": {"eV": 0.55, "percent_of_their_mean": 36}, "zero-point_change_eV": -0.02, "rates": {"100 °C": {"prefactor_THz": 12.0, "log10_of_the_rate_per_second": {"HSE06": -6.7, "DD-PBE0": -7.9, "HISS": -11.8, "HSE06, relaxed": -6.8}, "range_in_decades": 5.1}, "250 °C": {"prefactor_THz": 11.0, "log10_of_the_rate_per_second": {"HSE06": -1.1, "DD-PBE0": -1.9, "HISS": -4.7, "HSE06, relaxed": -1.2}, "range_in_decades": 3.6}, "400 °C": {"prefactor_THz": 10.0, "log10_of_the_rate_per_second": {"HSE06": 2.1, "DD-PBE0": 1.4, "HISS": -0.7, "HSE06, relaxed": 2.0}, "range_in_decades": 2.8}}, "notes": ["At the saddle, in r²SCAN, the highest filled level lies over the conduction edge or within 0.3 eV of it, so in a larger cell the band may take its electrons.", "At the saddle, in HISS, two electrons are unpaired, though the structure was found without spin."]}], "notes": ["The search went on past any minimum in which its electrons stayed on the same two metals, or in the same lone pair of a Sn, Sb or Ge, and counted that as its own site."]}], "note_on_the_runs": "A run of rough relaxations has up to four, with the time of all and the steps of the longest.", "run_times": ["rough r²SCAN relaxations of a search, in our DFT code, 13 runs (161 atoms): 216 to 1,511 s each on 4 vCPUs (AMD EPYC, AMD EPYC 9755, Intel Xeon).", "rough r²SCAN bands, with their saddles and descents, in our DFT code, 91 runs (161 atoms): 186 to 2,759 s each on 4 vCPUs (AMD EPYC, Intel Xeon).", "r²SCAN saddle search and single point, in our DFT code, 4 runs (161 atoms): 286 to 461 s each on 8 vCPUs (AMD EPYC, AMD EPYC 9755, Intel Xeon).", "single points in HSE06, DD-PBE0, HISS, with the search for lower states, in our DFT code, 8 runs (161 atoms): 38 to 150 s each on one H100.", "HSE06 saddle search and single point, in our DFT code, 4 runs (161 atoms): 27 to 30 s each on one H100.", "r²SCAN relaxation and single point, in our DFT code, 5 runs (161 atoms): 191 to 566 s each on 8 vCPUs (AMD EPYC, Intel Xeon).", "HSE06 relaxation and single point, in our DFT code, 4 runs (161 atoms): 22 to 37 s each on one H100.", "the whole cell's rough r²SCAN force constants, by finite differences, in our DFT code, 6 runs (161 atoms): 180 to 237 s each on one H100."]}